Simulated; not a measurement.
{"formula": "BaPt2Sb2", "space_group": "C2/m", "property": "orbital make-up of the electronic states", "method": {"name": "r²SCAN+rVV10, with Löwdin's projections of the states", "program": "our DFT code", "known_error": "In our tests on 61 crystals, our DFT code and VASP agreed within 0.05 eV on a centre and 1 point on a share nine times in ten, but another choice of orbitals often changes a share by 10 to 60% of itself, and typically moves a centre by 0.1 eV, or by 0.3 for an early metal's d and 0.7 for a metal's p."}, "notes": ["Our DFT code projects the states on free atoms' orbitals, made orthogonal by Löwdin's method, and our own script averages over energy, so counts and shares are approximate.", "A shell's centre is the mean energy of the middle 80% of its filled states, over all its element's atoms, and its marks are the means around their 10% and 90% points. Its count includes its share of the bonds, so a formally empty shell has one too.", "Energies are from the Fermi level, and states are counted down to −12 eV, or −17 for Ba 5p, Sb 5s and Sb 5p. A shell may have gaps between its marks, so its centre is a mean and needn't be a level. Weight in a distant band can pull a mark far out, and the centre too.", "Densities of states are of both spins, and are converged to about 5%, except beside narrow peaks and in dips. Those at the Fermi level are averaged over about 0.1 eV, so beside a steep edge they take in its tail.", "The rest of the states lies in shells that aren't named, such as most elements' outer s, or in no orbital, as between the atoms. Most metals' empty p shells aren't projected on, so their neighbours' counts and shares take in part of that weight.", "The empty d shell of Ba is projected on for the shares, and not for the counts.", "The d shell of Ba is wide enough to take in part of the neighbours' states, so its weight at the Fermi level can be too high.", "These states are calculated without spin–orbit coupling, which would split Ba 5p, Pt 5d and Sb 5p.", "The remaining notes are on the crystal's structure and ground state.", "A crystal with this formula and space group has been made, but this one began from another, predicted structure, and needn't have the same arrangement of atoms."], "values": {"filled_shells": {"Ba 5p": {"electrons_per_atom": 6.0, "centre_eV": -13.62, "lower_mark_eV": -13.8, "upper_mark_eV": -12.9}, "Pt 5d": {"electrons_per_atom": 9.2, "centre_eV": -3.36, "lower_mark_eV": -5.2, "upper_mark_eV": -1.6}, "Sb 5s": {"electrons_per_atom": 1.7, "centre_eV": -9.67, "lower_mark_eV": -11.2, "upper_mark_eV": -3.2}, "Sb 5p": {"electrons_per_atom": 3.6, "centre_eV": -3.55, "lower_mark_eV": -6.4, "upper_mark_eV": -0.6}}, "states_at_the_fermi_level_per_eV_per_atom": 0.49, "mean_states_per_eV_per_atom_in_ranges_from_the_fermi_level": {"−1.5 to 0 eV": 0.54, "−0.3 to 0 eV": 0.6, "0 to 0.3 eV": 0.4, "0 to 1.5 eV": 0.34}, "shares_at_the_fermi_level_percent": {"Sb 5p": 40, "Pt 5d": 28, "Ba 5d": 18, "Sb 5s": 3, "the rest": 11}, "states_at_the_fermi_level_per_eV_per_atom_of_its_element": {"Ba 5d": 0.45, "Pt 5d": 0.35, "Sb 5s": 0.031, "Sb 5p": 0.49}}, "structure": {"cell": {"a": 11.905, "b": 4.629, "c": 4.982, "beta": 113.82}, "sites": [["Ba", "2a", 0, 0, 0], ["Pt", "4i", 0.243, 0, 0.824], ["Sb", "4i", 0.3487, 0, 0.4275]], "relaxed_in": "r²SCAN+rVV10", "starting_structure": "a guess, made by putting other elements into another crystal's structure, and relaxing or resizing it with learned potentials"}, "ground_state": {"method": "r²SCAN+rVV10", "program": "our DFT code", "energy_above_hull_meV_per_atom": 41, "magnetic_order": "none"}, "notes_on_the_results": {"notes": ["Within 1.5 eV of the Fermi level the density of states, per eV and atom and averaged over about 0.1 eV, is highest (0.65) at the lower end of that range. Within 1.5 eV of the Fermi level it is lowest (0.30) at +0.65 eV.", "The remaining notes are on the crystal's structure and ground state.", "The crystal lies 41 meV per atom above another structure of this formula, one from our own calculations in space group C2/m too but with its atoms arranged differently."]}, "run_times": {"this_property": ["Our DFT code, r²SCAN+rVV10 single point with density of states, 2 runs (5 atoms, 8×8×8 k-mesh, 3,840-point k-mesh for the density of states): 17 to 52 s each on 16 vCPUs.", "Of these, the runs added for the analysis of the shells (methods run: r²SCAN+rVV10) used 14 vCPU-minutes.", "Of these, the runs added for the analysis of the Fermi level (methods run: r²SCAN+rVV10) used 4.5 vCPU-minutes.", "A calculation may also rest on runs that weren't added for it."]}}